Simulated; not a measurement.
{"material": "Fm-3m CaF₂(110) on Pnma Ca₃AsN(100)", "family": "junctions of semiconductors and insulators", "design": {"substrate": "Ca3AsN", "film": "CaF2", "fit": 1}, "method": "One abrupt interface between two stoichiometric slabs in vacuum, at 0 K, with the film strained to the substrate. Indices are on the axes of each space group's standard setting. Each crystal was relaxed beforehand in r²SCAN+rVV10 in VASP. The learned potential PET-MAD ranked its faces and endings, and with D3 chose the arrangement, and but for magnetic metals and some other magnets set the film's thinning and inner displacements and each slab's far face, which DFT holds as they are. r²SCAN+rVV10 in our DFT code (PAW, 480 eV, dipole correction) relaxed up to 6 Å on each side of the interface, and the same atoms of each slab alone, for up to three pairs of endings. The values are those of the pair with the highest work of separation less the cost of its two cuts, which is the potential's less what the bare slabs gain in DFT. Band edges are those of the unstrained bulk crystals in HSE06, plus any spin–orbit shift from r²SCAN in VASP, lined up by the atoms' potentials in each slab's middle, and followed to the interface along any field there.", "check_against_measurements": {"summary": "The valence offsets were compared with published measurements on 103 pairs, whatever face was measured, and the conduction offsets on 40, many of them derived from measured gaps. They were 0.91 and 0.93 eV off (root mean square). Half of the valence offsets were within 0.38 eV, but 19 missed by over 1 eV, and the worst by 3.9 eV. Sorted afterwards, those with a face that is said to be made neutral by a partly filled plane, or with a warning of a field, did no better than predicting no change, and those with a gap of over 6 eV were about 1.2 eV off. The work and the dipole are unchecked. About a fifth of the library was added after this comparison: most of its magnets, ordered alloys and semimetals, every crystal of over 24 atoms, and those with Pr, Nd or a noble gas.", "properties": {"valence offset": {"bar": "missed, with a mean error in a change of 0.92 eV, against a bar of 0.35 and 1.76 for predicting no change", "least_change_taken_as_resolved": "0.95 eV"}, "conduction offset": {"bar": "missed, with a mean error in a change of 0.70 eV, against a bar of 0.35 and 1.42 for predicting no change", "least_change_taken_as_resolved": "0.95 eV"}}}, "known_limit": "Our DFT code often warns that a k-mesh, which is shifted off Γ, lacks the crystal's symmetry. For 107 bulk crystals with that warning, the HSE06 gaps were within 0.1 eV of VASP's. Its effect on the slabs is untested.", "warnings": ["Nothing tests how far the two crystals would react in time, or whether this interface could be grown. Other faces, endings or oxygen contents can give very different values."], "caution": "Some of these results are doubtful; see the notes after them.", "substrate": {"formula": "Ca3AsN", "space_group": "Pnma", "lattice_lengths_A": [6.69, 9.496, 6.699], "face": "(100)", "cells_in_the_ending": 1, "outer_planes_before_relaxing": "Ca, Ca at 0.4 Å, Ca₂As₂N₂ at 1.9 Å (the cut goes through a plane of Ca₂, and leaves it partly filled, with Ca)", "on_the_relaxed_bare_face": "each element's outermost atom lies at a depth of 0.0 Å for Ca, 1.1 Å for N and 1.4 Å for As", "hse06_gap_eV": 1.63, "r2scan_rvv10_gap_without_spin_orbit_coupling_eV": 1.2, "spin_orbit_coupling_included": true, "bare_ionisation_energy_eV": 2.23, "bare_electron_affinity_eV": 0.6}, "film": {"formula": "CaF2", "space_group": "Fm-3m", "lattice_lengths_A": [5.427, 5.427, 5.427], "face": "(110)", "cells_in_the_ending": 1, "outer_planes_before_relaxing": "CaF₂, CaF₂ at 1.9 Å", "on_the_relaxed_bare_face": "each element's outermost atom lies at a depth of 0.0 Å for F and 0.2 Å for Ca", "note": "The lattice lengths are the unstrained crystal's, and the bare levels the strained film's.", "hse06_gap_eV": 9.49, "r2scan_rvv10_gap_without_spin_orbit_coupling_eV": 7.94, "spin_orbit_coupling_included": false, "bare_ionisation_energy_eV": 8.77, "bare_electron_affinity_eV": -0.72}, "fit": "3 cells of CaF₂(110) on 1 of Ca₃AsN(100), with [1-1-2] along [001], in 63.6 Å² and 160 atoms; the film is strained by +1.0% and +0.8% in the plane and −0.8% along its normal", "values": {"valence_offset_eV": -6.42, "conduction_offset_eV": 1.44, "work_of_separation_J_per_m2": 1.35, "shortest_distance_across_A": 2.2, "interface_dipole_eV": 0.11, "alignment": "straddling (type I), with the lower conduction edge in Ca₃AsN and the higher valence edge in Ca₃AsN"}, "standard_errors": {}, "definitions": {"valence_offset_eV": "The film's valence edge less the substrate's.", "conduction_offset_eV": "The film's conduction edge less the substrate's.", "work_of_separation_J_per_m2": "The energy to part the interface into two relaxed slabs, with the film still strained.", "shortest_distance_across_A": "The shortest distance between an atom of the substrate and one of the film.", "interface_dipole_eV": "How far joining raises the film's levels against the substrate's, from where a common vacuum level puts them."}, "search": ["the learned potential PET-MAD, with D3's dispersion, relaxed 30 placings of 2 pairs of endings, and has a work of separation of 1.65 J/m² for this one", "Ca₃AsN ends, before relaxing and in one cell of its face, in Ca, Ca at 0.4 Å, Ca₂As₂N₂ at 1.9 Å (the cut goes through a plane of Ca₂, and leaves it partly filled, with Ca)", "CaF₂ ends, before relaxing and in one cell of its face, in CaF₂, CaF₂ at 1.9 Å"], "other_endings": ["in the same DFT with Ca₃AsN ending in Ca₂, Ca₂As₂N₂ at 1.5 Å, Ca₂ at 2.9 Å, which ranks 0.32 J/m² behind: valence offset −6.93 eV, conduction offset +0.93 eV, dipole −0.38 eV and work of separation 0.96 J/m², with a bare ionisation energy of 2.23 eV for Ca₃AsN and F–Ca nearest across (its joined cell's furthest atom, of Ca, moved 0.77 Å)"], "bonding": "shortest distance across 2.20 Å (F–Ca, the film's atom first); contacts within 1.17 times their covalent radii and 0.7 Å of both atoms' shortest: F–Ca 9.4 per nm² at 2.20–2.41 Å, Ca–N 3.1 per nm² at 2.59–2.61 Å, Ca–As 1.6 per nm² at 3.03 Å", "structure": {"cell_A": [[6.699, 0.0, 0.0], [0.0, 9.496, 0.0], [0.0, 0.0, 56.0]], "symbols": "Ca Ca As Ca N N Ca As Ca Ca Ca Ca As Ca N N Ca As Ca Ca Ca Ca As Ca N N Ca As Ca Ca Ca Ca As Ca N N Ca As Ca Ca Ca Ca As Ca N N Ca As Ca Ca Ca Ca As Ca N N Ca As Ca Ca Ca Ca As Ca N N Ca As Ca Ca Ca F F Ca F F Ca F F Ca F F Ca F F Ca F F Ca F F Ca F F Ca F F Ca F F Ca F F Ca F F Ca F F Ca F F Ca F F Ca F F Ca F F Ca F F Ca F F Ca F F Ca F F Ca F F Ca F F Ca F F Ca F F Ca F F Ca F F Ca F F Ca F F Ca F F", "substrate_atoms": 70, "positions_from_the_learned_potential_A": [[5.58, 0.0, 7.41], [1.18, 4.77, 7.49], [0.07, 2.32, 8.81], [3.47, 7.12, 8.62], [3.09, 4.74, 8.62], [3.67, 9.48, 8.55], [3.21, 2.33, 8.58], [0.0, 7.12, 8.84], [5.18, 4.61, 10.01], [4.99, 0.15, 10.42], [1.87, 4.86, 10.6], [1.65, 9.38, 10.21], [3.35, 2.38, 11.91], [6.5, 7.11, 11.95], [6.66, 4.75, 12.0], [0.01, 9.49, 12.01], [0.23, 2.37, 11.99], [3.33, 7.18, 12.03], [4.82, 4.58, 13.44], [4.82, 0.17, 13.44], [1.48, 4.92, 13.84], [1.48, 9.33, 13.84], [6.69, 2.37, 15.23], [3.58, 7.12, 15.28], [3.35, 4.75, 15.31], [3.35, 0.0, 15.31], [3.12, 2.37, 15.34], [0.01, 7.12, 15.4], [5.22, 4.58, 16.78], [5.22, 0.17, 16.78], [1.87, 4.92, 17.18], [1.87, 9.33, 17.18], [3.36, 2.37, 18.57], [6.47, 7.12, 18.63], [0.0, 4.75, 18.66], [0.0, 0.0, 18.66], [0.23, 2.37, 18.69], [3.34, 7.12, 18.74], [4.82, 4.58, 20.13], [4.82, 0.17, 20.13], [1.48, 4.92, 20.53], [1.48, 9.33, 20.53], [6.69, 2.37, 21.92], [3.58, 7.12, 21.97], [3.35, 4.75, 22.0], [3.35, 0.0, 22.0], [3.12, 2.37, 22.03], [0.01, 7.12, 22.09], [5.22, 4.58, 23.47], [5.22, 0.17, 23.47], [1.87, 4.92, 23.87], [1.87, 9.33, 23.87], [3.41, 2.36, 25.21], [6.48, 7.13, 25.24], [0.01, 4.78, 25.31], [0.05, 9.46, 25.31], [0.15, 2.37, 25.38], [3.38, 7.12, 25.29], [4.81, 4.86, 26.77], [5.08, 9.44, 27.16], [1.49, 4.97, 27.31], [1.76, 9.13, 26.94], [6.68, 2.39, 28.29], [3.41, 7.16, 29.37], [3.41, 4.7, 28.79], [3.21, 0.05, 28.78], [3.25, 2.37, 28.28], [6.62, 7.17, 28.52], [5.45, 4.42, 29.8], [1.19, 0.36, 29.84], [1.11, 0.83, 48.41], [1.05, 3.16, 48.59], [5.65, 1.67, 48.59], [4.46, 0.83, 46.76], [6.68, 0.03, 46.66], [2.24, 1.63, 46.65], [1.11, 0.83, 44.75], [1.1, 3.2, 44.79], [5.58, 1.62, 44.79], [4.45, 0.83, 42.87], [6.68, 0.03, 42.87], [2.23, 1.62, 42.87], [1.1, 0.83, 40.97], [1.1, 3.2, 40.97], [5.58, 1.62, 40.97], [4.45, 0.83, 39.07], [6.68, 0.03, 39.07], [2.23, 1.62, 39.07], [1.1, 0.83, 37.17], [1.1, 3.2, 37.16], [5.58, 1.62, 37.16], [4.45, 0.83, 35.29], [6.68, 0.04, 35.23], [2.24, 1.62, 35.22], [1.09, 0.88, 33.42], [1.13, 3.2, 33.29], [5.54, 1.62, 33.3], [4.4, 0.74, 31.34], [6.59, 9.46, 31.56], [2.21, 1.7, 31.31], [3.34, 7.16, 48.41], [3.28, 9.49, 48.59], [1.18, 8.0, 48.59], [6.69, 7.16, 46.76], [2.21, 6.36, 46.66], [4.47, 7.96, 46.65], [3.34, 7.16, 44.75], [3.34, 0.03, 44.79], [1.11, 7.95, 44.79], [6.69, 7.16, 42.87], [2.22, 6.36, 42.87], [4.46, 7.95, 42.87], [3.34, 7.16, 40.97], [3.33, 0.03, 40.97], [1.11, 7.95, 40.97], [6.69, 7.16, 39.07], [2.22, 6.36, 39.07], [4.46, 7.95, 39.07], [3.34, 7.16, 37.17], [3.33, 0.03, 37.16], [1.11, 7.95, 37.16], [6.69, 7.16, 35.33], [2.23, 6.34, 35.21], [4.45, 7.98, 35.2], [3.34, 7.16, 33.34], [3.3, 0.03, 33.2], [1.13, 7.96, 33.38], [6.69, 7.15, 31.62], [2.2, 6.5, 31.31], [4.49, 7.83, 31.34], [5.58, 4.0, 48.41], [5.51, 6.32, 48.59], [3.41, 4.84, 48.59], [2.22, 4.0, 46.76], [4.44, 3.19, 46.66], [0.0, 4.79, 46.65], [5.57, 3.99, 44.75], [5.57, 6.37, 44.79], [3.35, 4.79, 44.79], [2.22, 3.99, 42.87], [4.45, 3.2, 42.87], [6.69, 4.79, 42.87], [5.57, 3.99, 40.97], [5.57, 6.36, 40.97], [3.34, 4.79, 40.97], [2.22, 3.99, 39.07], [4.45, 3.2, 39.07], [6.69, 4.79, 39.07], [5.57, 3.99, 37.17], [5.57, 6.36, 37.16], [3.34, 4.79, 37.16], [2.22, 4.0, 35.29], [4.43, 3.21, 35.22], [0.0, 4.77, 35.23], [5.58, 3.94, 33.4], [5.55, 6.34, 33.38], [3.36, 4.8, 33.2], [2.28, 4.09, 31.32], [4.47, 3.12, 31.34], [0.07, 4.85, 31.52]], "relaxed_positions_A": [[5.58, 0.0, 7.41], [1.18, 4.77, 7.49], [0.07, 2.32, 8.81], [3.47, 7.12, 8.62], [3.09, 4.74, 8.62], [3.67, 9.48, 8.55], [3.21, 2.33, 8.58], [0.0, 7.12, 8.84], [5.18, 4.61, 10.01], [4.99, 0.15, 10.42], [1.87, 4.86, 10.6], [1.65, 9.38, 10.21], [3.35, 2.38, 11.91], [6.5, 7.11, 11.95], [6.66, 4.75, 12.0], [0.01, 9.49, 12.01], [0.23, 2.37, 11.99], [3.33, 7.18, 12.03], [4.82, 4.58, 13.44], [4.82, 0.17, 13.44], [1.48, 4.92, 13.84], [1.48, 9.33, 13.84], [6.69, 2.37, 15.23], [3.58, 7.12, 15.28], [3.35, 4.75, 15.31], [3.35, 0.0, 15.31], [3.12, 2.37, 15.34], [0.01, 7.12, 15.4], [5.22, 4.58, 16.78], [5.22, 0.17, 16.78], [1.87, 4.92, 17.18], [1.87, 9.33, 17.18], [3.36, 2.37, 18.57], [6.47, 7.12, 18.63], [0.0, 4.75, 18.66], [0.0, 0.0, 18.66], [0.23, 2.37, 18.69], [3.34, 7.12, 18.74], [4.82, 4.58, 20.13], [4.82, 0.17, 20.13], [1.48, 4.92, 20.53], [1.48, 9.33, 20.53], [6.69, 2.37, 21.92], [3.58, 7.12, 21.97], [3.35, 4.75, 22.0], [3.35, 0.0, 22.0], [3.12, 2.37, 22.03], [0.01, 7.12, 22.09], [5.22, 4.58, 23.47], [5.22, 0.17, 23.47], [1.87, 4.92, 23.87], [1.87, 9.33, 23.87], [3.4, 2.36, 25.25], [6.48, 7.12, 25.21], [-0.0, 4.78, 25.35], [0.04, 9.46, 25.35], [0.16, 2.37, 25.39], [3.36, 7.12, 25.37], [4.82, 4.85, 26.78], [5.08, 9.43, 27.14], [1.49, 4.99, 27.3], [1.74, 9.13, 26.97], [6.66, 2.39, 28.31], [3.4, 7.15, 29.37], [3.37, 4.67, 28.9], [3.22, 0.09, 28.91], [3.24, 2.38, 28.26], [6.61, 7.17, 28.57], [5.45, 4.4, 29.83], [1.15, 0.39, 29.86], [1.1, 0.83, 48.37], [1.04, 3.15, 48.55], [5.64, 1.67, 48.56], [4.45, 0.83, 46.72], [6.67, 0.03, 46.62], [2.23, 1.63, 46.61], [1.1, 0.83, 44.71], [1.1, 3.2, 44.75], [5.57, 1.62, 44.75], [4.45, 0.83, 42.83], [6.68, 0.03, 42.83], [2.22, 1.62, 42.83], [1.1, 0.83, 40.93], [1.09, 3.2, 40.93], [5.57, 1.62, 40.93], [4.45, 0.83, 39.03], [6.68, 0.03, 39.03], [2.22, 1.62, 39.03], [1.1, 0.83, 37.13], [1.09, 3.2, 37.12], [5.57, 1.62, 37.13], [4.45, 0.82, 35.2], [6.67, 0.03, 35.24], [2.24, 1.61, 35.23], [1.09, 0.89, 33.38], [1.1, 3.2, 33.34], [5.57, 1.63, 33.36], [4.34, 0.69, 31.19], [6.57, 9.45, 31.6], [2.17, 1.7, 31.38], [3.34, 7.16, 48.37], [3.28, 9.49, 48.55], [1.17, 8.0, 48.56], [6.68, 7.16, 46.72], [2.21, 6.36, 46.62], [4.46, 7.96, 46.61], [3.33, 7.16, 44.71], [3.33, 0.03, 44.75], [1.11, 7.95, 44.75], [6.68, 7.16, 42.83], [2.21, 6.36, 42.83], [4.45, 7.95, 42.83], [3.33, 7.16, 40.93], [3.33, 0.03, 40.93], [1.11, 7.95, 40.93], [6.68, 7.16, 39.03], [2.21, 6.36, 39.03], [4.45, 7.95, 39.03], [3.33, 7.16, 37.13], [3.33, 0.03, 37.12], [1.11, 7.95, 37.13], [6.68, 7.16, 35.26], [2.23, 6.34, 35.22], [4.44, 7.97, 35.21], [3.33, 7.16, 33.31], [3.32, 0.03, 33.2], [1.13, 7.96, 33.4], [6.68, 7.14, 31.6], [2.2, 6.51, 31.35], [4.47, 7.8, 31.37], [5.57, 3.99, 48.37], [5.51, 6.32, 48.55], [3.41, 4.83, 48.56], [2.22, 3.99, 46.72], [4.44, 3.19, 46.62], [-0.0, 4.79, 46.61], [5.57, 3.99, 44.71], [5.57, 6.36, 44.75], [3.34, 4.79, 44.75], [2.22, 3.99, 42.83], [4.44, 3.2, 42.83], [6.69, 4.79, 42.83], [5.57, 3.99, 40.93], [5.56, 6.36, 40.93], [3.34, 4.79, 40.93], [2.22, 3.99, 39.03], [4.44, 3.2, 39.03], [6.69, 4.79, 39.03], [5.57, 3.99, 37.13], [5.56, 6.36, 37.12], [3.34, 4.79, 37.13], [2.22, 4.0, 35.19], [4.42, 3.21, 35.23], [-0.01, 4.78, 35.24], [5.57, 3.93, 33.37], [5.54, 6.34, 33.4], [3.34, 4.8, 33.21], [2.3, 4.12, 31.19], [4.47, 3.11, 31.4], [0.06, 4.85, 31.56]], "largest_force_eV_per_A": 0.008}, "notes_on_the_results": {"warnings": ["Ca₃AsN's bare levels, and so the dipole, are those of its partly filled plane, and may be far from a real surface's. So may the line-up, where the crystals hardly bond."]}, "run_times": ["structure search with the learned potential PET-MAD and D3 (160 atoms): 402 s on 16 vCPUs (AMD EPYC).", "r²SCAN+rVV10 potentials and edges of a bulk crystal in our DFT code, 2 runs (3 to 20 atoms): 7 to 9 s each on 16 vCPUs (AMD EPYC, Intel Xeon).", "HSE06 band edges of a bulk crystal in our DFT code (20 atoms): 8 s on 60 vCPUs (AMD EPYC).", "HSE06 band edges of a bulk crystal in our DFT code (3 atoms): 5 s on 16 vCPUs (Intel Xeon).", "r²SCAN+rVV10 relaxation of a slab in our DFT code, 2 runs (160 atoms): 1,630 to 4,435 s each on 16 vCPUs (AMD EPYC, Intel Xeon).", "r²SCAN+rVV10 relaxation of a slab in our DFT code, 4 runs (70 to 160 atoms): 86 to 720 s each on 16 vCPUs (AMD EPYC, Intel Xeon).", "r²SCAN+rVV10 single point of a slab in our DFT code, 5 runs (70 to 160 atoms): 57 to 180 s each on 16 vCPUs (AMD EPYC, Intel Xeon)."]}